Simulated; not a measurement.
{"property": "local vibrational modes of a defect", "host": "wurtzite AlN", "formula": "AlN", "defect": "Hf on a site of Al paired with an interstitial N", "symbol": "Hf_Al–N_i", "charge": "0", "space_group_of_the_host": "P6_3mc", "series": ["Local modes of an interstitial N paired with another defect, in wurtzite AlN", "Local modes of Hf_Al–N_i in wurtzite AlN, by charge", "Local modes of Hf_Al–N_i(0) across hosts"], "method": "Every value is calculated by DFT, and not measured, in the plane-wave PAW program VASP 6.6.1, and is in the meta-GGA r²SCAN unless it's under another method's name. The cell has 72 sites, on the lattice of r²SCAN in our DFT code, with one mean-value k-point, a cutoff of 500 eV and the PAW files Al, Hf_sv_GW and N_GW_new. Each run began with a rough one in PBEsol. The form and spin that it starts from were the lowest at this charge in HSE06, in a search of many sites, shapes and spins in our DFT code, on an earlier build, in which this charge is stable for some Fermi levels. That leaves out states whose carrier spreads into the host's bands. Such a search misses a lower form in about 4% of cases. r²SCAN relaxed that start, and moved the light atom (N#1) by ±0.02 Å along three axes. The other force constants began as the perfect supercell's in r²SCAN, with guessed springs for new bonds. Those that a local mode needs were then calculated, by further moves along it, until at least 95% of it lay along calculated moves. That analysis is by our own code. To compare methods, the screened hybrid HSE06 and the GGAs PBEsol and RPBE were each set to relax the defect in that cell, and to move it there along the highest of those modes, up to three (only the highest of a degenerate set), allowing for a small change in their shape. All keep that one lattice. Each method's own would change its values. There is no dispersion term, spin–orbit coupling, temperature or zero-point expansion of the lattice.", "lab_check": "For modes of heavier atoms, r²SCAN passed a check against 45 measured lines in semiconductors, with none in an oxide. It found no mode for one. Its harmonic values of the rest were 2.0% off on average and 9% at worst, and its changes between defects in one host were 8% off, with the right sign in 269 of the 270 that were over 3%. HSE06 was about 2% off, and PBEsol and RPBE 3 to 4% too low. Over both H and heavier atoms, 45 isotope shifts were 4.6% off. Most of the measured lines were read in abstracts, reviews and tables, and no mode in a gap of the host's bands was among them.", "known_error": "In 95 defects in oxides, nitrides and other crystals with wide gaps, a cell of about twice this size changed local modes by 0.5% on average and 2.6% at most, but for one that relaxed otherwise. A 2×2×2 k-mesh changed those of about 120 defects by 0.2% on average and 3% at most. Harder PAW files at 950 eV changed 115 defects' modes by 0.5% on average and 7% at most. Moving every atom changed three defects' by at most 0.2%. A mode near a band's edge can count as local in one cell and not in another, and one can be missed if it's weakly localised, above all in a gap, or if it lies mostly on a displaced neighbour. Under 1,000 cm⁻¹ HSE06's values, which come from its forces, are now and then rough. ", "definitions": "A local mode here lies outside the perfect crystal's phonon bands (over 1% above their top, or in a gap and 2.5% clear of them), and has at least 30% of its kinetic energy on the light atoms and their neighbours. The defect's other atoms may have modes of their own, which are given apart, and only where they were calculated and lie over 2% above the bands. The point group is that of the atoms within about 3 Å of the defect, to 0.05 Å. Modes that it makes degenerate are given as one, at their mean, since the cell's shape and its k-points can split them, and can lower the point group too. Wavenumbers are harmonic unless they're called anharmonic, and are for each element's commonest isotope. Whether a mode shows in infrared absorption or Raman scattering isn't calculated. A light atom's force constants and own wavenumbers are with every other atom held, along its three principal axes, and aren't lines of a spectrum. Its quartiles are those of the wavenumbers among which its kinetic energy along that axis is shared once all atoms move. Inside the host's bands these are rough, since they rest mostly on the perfect crystal's force constants, and are no sharp lines. A small v is a vacancy.", "structure_in_r²SCAN": {"shape": "One Hf lies on a 4-fold site of Al, with 6 N at 2.03 to 2.90 Å. One N lies 0.80 Å from a 4-fold site of N, with 1 N at 1.49 Å, 2 Al at 1.78 to 1.90 Å and 1 Hf at 2.06 Å. Those two atoms are 2.06 Å apart. Of the host's other atoms, these have drawn apart: N–Al from 1.89 to 2.91 Å.", "point_group": "Cs", "atoms_Å": {"N#1": "0.000 0.000 0.000", "N#2": "0.759 1.283 -0.009", "Al#3": "-1.576 -0.313 0.759", "Al#4": "1.783 -0.162 0.669", "Hf#5": "0.193 0.738 -1.917"}, "largest_force_left_eV/Å": 0.005}, "electrons_in_r²SCAN": {"net_spin_μB": 0, "least_gap_within_one_spin_at_the_k_point_eV": 4.08, "energies_of_other_net_spins_above_it_unrelaxed_eV": {"2 μB": 4.09}}, "top_of_the_host's_phonon_bands_in_r²SCAN": "898 cm⁻¹, from the force constants of a perfect cell of 160 sites. Those lack the long-range field of the longest longitudinal optical waves, which may lie higher, or in a gap. Without that field a gap among the optical bands can also close, and a mode in it then isn't listed.", "local_modes": [{"r²SCAN_wavenumber_cm⁻¹": 1117, "degeneracy": 1, "lies": "24% above the host's phonon bands", "shares_of_its_kinetic_energy": {"N#1": 0.46, "N#2": 0.45, "Al#3": 0.03}, "moves_for_a_longest_of_1": {"N#1": "-0.76 -0.60 0.25", "N#2": "0.15 0.94 0.24", "Al#3": "0.17 0.00 -0.09", "Al#4": "0.08 -0.05 0.02"}, "changes_of_bonds_with_those_moves": {"N#1–N#2": 1.79, "N#1–Al#3": -1.08, "N#1–Al#4": 0.66, "N#1–Hf#5": 0.53}, "direction_of_N#1's_move": "75° from the c axis", "isotopes_in_r²SCAN": [{"change": "¹⁵N in place of ¹⁴N at N#1", "wavenumber_cm⁻¹": 1100, "shift_cm⁻¹": -16.8}, {"change": "¹⁵N in place of ¹⁴N at N#2", "wavenumber_cm⁻¹": 1101, "shift_cm⁻¹": -16.0}], "by_method_cm⁻¹": {"r²SCAN": 1117, "HSE06": 1155, "PBEsol": 1098, "RPBE": 1088}, "methods'_range_as_%_of_their_mean": 6.0}], "light_atoms_in_r²SCAN": [{"atom": "N#1", "neighbours_Å": {"N#2": 1.491, "Al#3": 1.777, "Al#4": 1.912, "Hf#5": 2.063}, "principal_axes": [{"axis": "-0.78 -0.50 0.37", "force_constant_eV/Å²": 43.4, "own_wavenumber_cm⁻¹": 918, "quartiles_cm⁻¹": [810, 890, 1120]}, {"axis": "-0.53 0.24 -0.81", "force_constant_eV/Å²": 16.0, "own_wavenumber_cm⁻¹": 558, "quartiles_cm⁻¹": [500, 520, 620]}, {"axis": "-0.32 0.83 0.46", "force_constant_eV/Å²": 13.8, "own_wavenumber_cm⁻¹": 517, "quartiles_cm⁻¹": [340, 400, 620]}]}], "bonds_by_method_Å": {"N#1–N#2": {"r²SCAN": 1.491, "HSE06": 1.472, "PBEsol": 1.485, "RPBE": 1.5}}, "host_crystal": {"primitive_cell_Å": ["3.1071 0.0000 0.0000", "-1.5536 2.6908 0.0000", "0.0000 0.0000 4.9789"], "supercell_matrices": {"72 sites": [[-3, -1, -1], [3, 1, -1], [0, -3, 1]]}}, "run_times": ["r²SCAN relaxation, force constants and local modes, in VASP, in the small cell (73 atoms): 2,290 s on 16 vCPUs (AMD EPYC).", "HSE06 relaxation and displacements, in VASP, in the small cell (73 atoms): 553 s on 16 vCPUs (Intel Xeon).", "PBEsol relaxation and displacements, in VASP, in the small cell (73 atoms): 163 s on 16 vCPUs (AMD EPYC).", "RPBE relaxation and displacements, in VASP, in the small cell (73 atoms): 261 s on 16 vCPUs (Intel Xeon).", "r²SCAN single point at another spin, in VASP, in the small cell (73 atoms): 78 s on 16 vCPUs (Intel Xeon)."]}